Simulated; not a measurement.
{"formula": "Ba2LaGaS5", "space_group": "Cmc2_1", "property": "effective masses", "method": {"name": "r²SCAN+rVV10 without spin–orbit coupling or phonons, as the bare bands' conductivity masses, averaged over each edge's carriers at 300 K", "program": "The DFT code and BoltzTraP2 26.3.1", "known_error": "In our tests against HSE06 with spin–orbit coupling, r²SCAN's mean masses were 8% off for the electrons of 12 semiconductors and 13% off for the holes of nine, which were mostly too light."}, "notes": ["A carrier's mass is the harmonic mean over directions.", "The distance to the next band is the least at one k-point, among the states within 0.1 eV of the edge.", "The remaining notes are on the crystal's structure and ground state.", "The gap in r²SCAN+rVV10 is typically 20 to 30% too narrow, by our tests."], "caution": "The crystal's structure or ground state is in some doubt; see the notes after the results.", "values": {"electron_mass_mₑ": 0.38, "electron_masses_by_direction_mₑ": {"along a": 0.19, "along c": 0.57, "along b": 1.3}, "electron_density_of_states_mass_mₑ": 0.47, "effective_density_of_conduction_states_at_300_K_per_cm3": 8.2e+18, "conduction_bottom_at": "Γ", "distance_to_the_next_conduction_band_eV": 0.33, "hole_mass_mₑ": 1.1, "hole_masses_by_direction_mₑ": {"along b": 0.46, "along a": 3.3, "along c": 6.0}, "hole_density_of_states_mass_mₑ": 1.8, "effective_density_of_valence_states_at_300_K_per_cm3": 6.2e+19, "valence_top_at": "Γ", "distance_to_the_next_valence_band_eV": 0.0}, "structure": {"cell": {"a": 4.136, "b": 18.152, "c": 13.063}, "sites": [["Ba", "4a", 0, 0.1162, 0], ["Ba", "4a", 0, 0.1275, 0.3474], ["La", "4a", 0, 0.1974, 0.6518], ["Ga", "4a", 0, 0.4483, 0.2679], ["S", "4a", 0, 0.0306, 0.6757], ["S", "4a", 0, 0.297, 0.0056], ["S", "4a", 0, 0.3243, 0.31], ["S", "4a", 0, 0.3486, 0.672], ["S", "4a", 0, 0.494, 0.9172]], "relaxed_in": "r²SCAN+rVV10", "starting_structure": "a guess, made by putting other elements into a known structure and scaling its cell"}, "ground_state": {"method": "r²SCAN+rVV10", "program": "dft", "energy_above_hull_meV_per_atom": 44, "magnetic_order": "none"}, "notes_on_the_results": {"notes": ["The remaining notes are on the crystal's structure and ground state.", "The crystal's relaxation moved far from the starting structure.", "The crystal lies 44 meV per atom above another structure of this formula, one from our own calculations in space group Ima2."]}, "run_times": {"this_property": ["r²SCAN+rVV10 single point with band energies, 6 runs (18 atoms, 20 k-points): from 13 s (bands at 28 k-points) to 54 s (bands at 320 k-points) on 16 vCPUs (AMD EPYC), summing to 3.5 min.", "BoltzTraP2, band interpolation and Boltzmann transport (18 atoms, 9 bands, 434 irreducible k-points): 12 s on 4 vCPUs (AMD EPYC).", "Together these used 57 vCPU-minutes."]}}